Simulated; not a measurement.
{"series": "Ir clusters on bare CoSi₂(111), ending in a Si–Co–Si trilayer", "what_changes": "the number of atoms", "about": "These values are gathered from the members' own records, and the series may have further members that aren't given here. A pair of members is compared in the methods that have both. The methods disagree on it if two put it in opposite orders, each by more than any stated margin, and it's otherwise too close to tell if one is within that margin. Signs are counted likewise. A percentage is null where the mean size is within the margin. Agreement between methods doesn't show that they're right.", "quantities": [{"quantity": "energy per atom over the bulk metal, in eV", "methods_and_checks": ["Slab DFT in our DFT code, on the lowest flat and heaped clusters that a search with learned potentials and DFT found. Each semilocal method relaxed those, and any hybrid's or VASP's values are single points. A positive binding is a gain. One that breaks or much stretches a bond of the slab counts as reacted, and is used only where no other was found, or where most clusters react. A cluster is heaped if an atom sits on top of others, or stands over 1.2 Å above one and clearly further from the slab, so an upright one counts. Any other is called flat, and can be tilted, puckered or even three-dimensional. Either may be a saddle. This method missed our own marks against measurements. In r²SCAN+rVV10, dimers' binding on metals had a median error of 47% (0.09 eV; always guessing the measured median gives 34%), too strong in 6 of 14, with the right sign in 10 of 11 changes over 0.1 eV. Lone atoms' binding, nearly all on metals, had a median error of 26% (0.53 eV; always guessing the measured median gives 15%), too strong in 21 of 26, with the right sign in 48 of 62 changes over 0.1 eV. Whether the flat cluster of six is the lower gave the observed wetting in 50 of 59 pairs, and wrongly said 'wets' in 9 and 'does not wet' in 0, while guessing that metals alone are wetted gets 50. No nitride, silica or passivated face was among these. The search can miss a form's lowest cluster, and the slab, its mesh or a sheet's cell can be too small. A search of twice the effort from another seed, on 25 random pairs whose surface mostly stays intact, ended over 0.1 eV lower for 8 of 129 structures and as much higher for 1 (by at most 1.2 eV, or 11% of that one's binding against free atoms). It found 6 forms that the first hadn't, and missed 3. With a denser mesh (and a metal one layer thicker) or a wider sheet, the binding per atom of 12 clusters of four against free atoms moved by at most 0.09 eV (2%). Heaped less flat moved by at most 0.11 eV (10% of its mean size), but for one case whose new search missed the lowest heap, by 2.0 eV."], "members": [{"member": "2 atoms", "note": "The surface reacts, and a lower structure may well have been missed.", "r²SCAN+rVV10": 0.48, "RPBE": 0.24}, {"member": "3 atoms", "note": "The surface reacts, and a lower structure may well have been missed.", "r²SCAN+rVV10": -0.45, "RPBE": -0.3}], "agreement": {"margin": 0.04, "RPBE against r²SCAN+rVV10": {"on_each_member's_sign": {"agree": 2, "disagree": 0}, "on_each_pair's_order": {"agree": 1, "disagree": 0}, "mean_difference": -0.045, "mean_absolute_difference_as_percent_of_the_mean_size": 41.9, "mean_absolute_difference_in_changes_between_members_as_percent_of_their_mean_size": 41.9}}}]}